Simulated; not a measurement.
{"formula": "Pt2ZrGe", "space_group": "Cmcm", "property": "orbital make-up of the electronic states", "method": {"name": "r²SCAN, with Löwdin's projections of the states", "program": "our DFT code", "known_error": "In our tests on 61 crystals, our DFT code and VASP agreed within 0.05 eV on a centre and 1 point on a share nine times in ten, but another choice of orbitals often changes a share by 10 to 60% of itself, and typically moves a centre by 0.1 eV, or by 0.3 for an early metal's d and 0.7 for a metal's p."}, "notes": ["Our DFT code projects the states on free atoms' orbitals, made orthogonal by Löwdin's method, and our own script averages over energy, so counts and shares are approximate.", "A shell's centre is the mean energy of the middle 80% of its filled states, over all its element's atoms, and its marks are the means around their 10% and 90% points. Its count includes its share of the bonds, so a formally empty shell has one too.", "Energies are from the Fermi level, and states are counted down to −12 eV, or −17 for Zr 4d, Ge 4s and Ge 4p. A shell may have gaps between its marks, so its centre is a mean and needn't be a level. Weight in a distant band can pull a mark far out, and the centre too.", "Densities of states are of both spins, and are converged to about 5%, except beside narrow peaks and in dips. Those at the Fermi level are averaged over about 0.1 eV, so beside a steep edge they take in its tail.", "The rest of the states lies in shells that aren't named, such as most elements' outer s, or in no orbital, as between the atoms. Most metals' empty p shells aren't projected on, so their neighbours' counts and shares take in part of that weight.", "These states are calculated without spin–orbit coupling, which would split Pt 5d."], "values": {"filled_shells": {"Pt 5d": {"electrons_per_atom": 8.9, "centre_eV": -4.17, "lower_mark_eV": -6.2, "upper_mark_eV": -2.0}, "Zr 4d": {"electrons_per_atom": 2.9, "centre_eV": -3.14, "lower_mark_eV": -6.8, "upper_mark_eV": -0.6}, "Ge 4s": {"electrons_per_atom": 1.4, "centre_eV": -10.12, "lower_mark_eV": -11.7, "upper_mark_eV": -3.1}, "Ge 4p": {"electrons_per_atom": 3.0, "centre_eV": -4.72, "lower_mark_eV": -7.4, "upper_mark_eV": -1.0}}, "states_at_the_fermi_level_per_eV_per_atom": 0.42, "mean_states_per_eV_per_atom_in_ranges_from_the_fermi_level": {"−1.5 to 0 eV": 0.38, "−0.3 to 0 eV": 0.36, "0 to 0.3 eV": 0.52, "0 to 1.5 eV": 0.59}, "shares_at_the_fermi_level_percent": {"Zr 4d": 38, "Pt 5d": 34, "Ge 4p": 18, "Ge 4s": 1, "the rest": 9}, "states_at_the_fermi_level_per_eV_per_atom_of_its_element": {"Pt 5d": 0.29, "Zr 4d": 0.64, "Ge 4s": 0.018, "Ge 4p": 0.31}}, "structure": {"cell": {"a": 3.872, "b": 9.944, "c": 6.99}, "sites": [["Pt", "8f", 0, 0.1322, 0.0498], ["Zr", "4c", 0, 0.4465, 0.25], ["Ge", "4c", 0, 0.7301, 0.25]], "relaxed_in": "r²SCAN", "starting_structure": "a guess, made by putting other elements into a known structure and scaling its cell"}, "ground_state": {"method": "r²SCAN", "program": "our DFT code", "energy_above_hull_meV_per_atom": 63, "magnetic_order": "none"}, "notes_on_the_results": {"notes": ["Within 1.5 eV of the Fermi level the density of states, per eV and atom and averaged over about 0.1 eV, is highest (0.85) at +1.30 eV. Within 1.5 eV of the Fermi level it is lowest (0.30) at −0.35 eV."]}, "run_times": {"this_property": ["Our DFT code, r²SCAN single point with density of states (8 atoms, 500 k-points, 3,240-point k-mesh for the density of states): 32 s on 16 vCPUs (AMD EPYC)."]}}